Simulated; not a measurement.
{"property": "how strain changes a point defect's energies", "host": "monoclinic HfO2", "formula": "HfO2", "defect": "an interstitial W", "symbol": "W_i", "method": "Plane-wave PAW DFT, in a supercell of 144 sites with one k-point away from Γ, Gaussian smearing of 0.01 eV and no symmetry, at 0 K and without vibrations, dispersion or spin–orbit coupling. Each charge starts from its own lowest site, structure and spin, which a search of many sites, rebonded shapes and random moves had found in r²SCAN and HSE06, without strain. HSE06 relaxed the atoms to 0.005 eV/Å without strain, and to 0.01 at each strain of the series. DD-r²SCAN and r²SCAN each moved the atoms again, without strain. Each method has its own lattice and elastic constants, and its cutoff's middle is 510 eV in HSE06, 570 eV in DD-r²SCAN and 570 eV in r²SCAN. DD-r²SCAN is a dielectric-dependent global hybrid on r²SCAN, whose 22.0% of exact exchange is the inverse of r²SCAN's optical permittivity. Each relaxed cell was searched for lower electronic states, with an open shell's net spin held. A strained one starts from the unstrained structure and magnetic order, so another form may come lower under strain. Dipoles come from the stress less the perfect supercell's, averaged over the defect's own symmetry. Charged formation energies have Kumagai and Oba's correction, with r²SCAN's static permittivity and its slope in the strain. Their dipoles take the band edge's own slope, in place of the program's estimated offset.", "known_error": "Against measurements, and as a share of their mean size, HSE06 missed the volumes of 12 dopants in Si, Ge, GaAs and diamond by 20% on average, the pressure shifts of 16 levels in Si, Ge, GaAs and InP by 19%, and the traceless dipoles of 6 defects in Si and diamond by 26%, with every clear sign right. Most of those levels' shifts are largely the band's own. No other host was checked, and so no oxide or nitride.", "definitions": "Strain and stress are positive in tension. The conventional cell's a lies along x and its b in the plane of x and y, and tensors are listed as xx, yy, zz, yz, xz and xy. The elastic dipole is minus the formation energy's slope in the strain, with the atoms' chemical potentials fixed. The relaxation volume is that energy's slope in the pressure, where 1 Å³ is 6.24 meV/GPa. It's the crystal's change of volume at a fixed number of sites. An atom's listed neighbours are only its nearest, and may leave out bonds that are over about a tenth longer. A charged defect's values depend on where its electrons go, and have the Fermi level tied to the valence band's top unless they name the conduction band. Where a strain splits either edge, dipoles and slopes take its mean, while the series takes the highest valence state and the lowest conduction one. Under biaxial strain the crystal is a film on the named plane with a free face, and under uniaxial stress a bar along the named direction with free sides, both by linear elasticity. The values hold only for the printed form and its copies under the host's symmetry. Any form on an unlike site or along an unlike bond wasn't strained, though it can lie close in energy and have slopes of the other sign.", "notes": ["At the charge 0: Another spin lay close in the search, so the spin is uncertain.", "By the search it can also take the charge -4, -2, -1, +3, +4, +5 and +6, at which it wasn't strained.", "All the methods share a supercell and k-point that needn't have the host's symmetry. Where an unpaired electron has nearly equal orbitals to choose from, that can pick one or turn the dipole.", "The series has no value for the charge 0 at any strain, since its run didn't finish."], "host_crystal": {"space_group": "P2_1/c", "a_b_c_Å": {"HSE06": [5.127, 5.174, 5.302], "DD-r²SCAN": [5.102, 5.164, 5.274], "r²SCAN": [5.113, 5.182, 5.295]}, "β_in_HSE06_degrees": 99.6, "volume_per_atom_Å3": {"HSE06": 11.56, "DD-r²SCAN": 11.42, "r²SCAN": 11.53}, "bulk_modulus_GPa": {"HSE06": 209, "DD-r²SCAN": 202, "r²SCAN": 195}, "elastic_constants_in_HSE06_GPa": {"C11": 358, "C12": 180, "C13": 107, "C15": 45, "C22": 421, "C23": 174, "C25": -9, "C33": 305, "C35": 2, "C44": 97, "C46": -11, "C55": 101, "C66": 141}, "band_gap_eV": {"HSE06": 5.72, "DD-r²SCAN": 6.59, "r²SCAN": 4.59}, "gap_under_pressure_meV_per_GPa": {"HSE06": 0.4, "DD-r²SCAN": 7.8, "r²SCAN": 5.4}, "dipole_to_add_per_unit_charge_for_the_conduction_band_in_HSE06_eV": [0.9, 1.7, -2.1, 0.0, -2.7, 0.0]}, "states": [{"charge": 2, "net_spin_μB": 0, "structure_in_HSE06": {"point_group_within_0.1_Å": "1", "in_words": "One W lies between the sites, with 7 O at 2.05 to 2.29 Å, 1 Hf at 2.54 Å and 4 Hf at 2.78 to 2.94 Å. The host's other largest moves are O by 0.46 Å and Hf by 0.33 Å.", "nearest_atoms_Å": ["W 0.00 0.00 0.00", "O -1.55 1.21 0.70", "O 0.84 -1.22 -1.42", "O -0.87 0.94 -1.71", "O 1.30 1.62 -0.47", "O 0.38 -1.77 1.17", "O 0.69 0.65 2.02", "O -1.85 -1.30 0.38", "Hf -1.09 -0.41 2.26", "Hf 2.55 0.00 -1.11", "Hf -0.47 -2.70 -0.65", "Hf -0.48 2.78 -0.61", "Hf -2.74 0.04 -1.05"]}, "Bader_charges_and_volumes_in_HSE06": "W +1.62 e and 11.7 Å³; the perfect host's Hf +2.77 e and 9.8 Å³; the perfect host's O -1.39 e and 12.5 Å³", "elastic_dipole_eV": {"HSE06": [10.8, 21.6, 21.0, -1.4, -3.2, -3.4], "DD-r²SCAN": [10.6, 22.8, 19.6, -0.8, -3.1, -3.6], "r²SCAN": [11.0, 22.4, 19.7, -0.8, -3.1, -3.4]}, "relaxation_volume_Å3": {"HSE06": 13.5, "DD-r²SCAN": 13.3, "r²SCAN": 13.9}, "relaxation_volume_with_the_Fermi_level_at_the_conduction_band_Å3": {"HSE06": 13.6, "DD-r²SCAN": 15.8, "r²SCAN": 15.7}, "slopes_of_the_formation_energy": {"meV_per_%_of_biaxial_strain": {"(0 0 1)": {"HSE06": -142, "DD-r²SCAN": -156, "r²SCAN": -156}}, "meV_per_%_of_strain_under_uniaxial_stress": {"[1 0 0]": {"HSE06": -13, "DD-r²SCAN": -16, "r²SCAN": -21}}}}, {"charge": 1, "net_spin_μB": 1, "structure_in_HSE06": {"point_group_within_0.04_Å": "1", "in_words": "One W lies between the sites, with 6 O at 2.09 to 2.21 Å and 5 Hf at 2.60 to 2.88 Å. The host's other largest moves are O by 0.39 Å. The largest moments, in μB, are 0.67 on W.", "nearest_atoms_Å": ["W 0.00 0.00 0.00", "O -1.36 1.26 0.97", "O 1.14 -1.26 -1.24", "O 1.43 1.59 -0.13", "O -0.85 1.22 -1.62", "O -1.70 -1.28 0.61", "O 0.60 -1.59 1.39", "Hf -0.77 -0.27 2.47", "Hf -0.25 -2.63 -0.38", "Hf -2.59 0.13 -0.81", "Hf 2.73 0.06 -0.84", "Hf -0.29 2.85 -0.34"]}, "Bader_charges_and_volumes_in_HSE06": "W +1.22 e and 12.6 Å³", "elastic_dipole_eV": {"HSE06": [15.8, 15.9, 25.7, 3.2, -1.2, -2.2], "DD-r²SCAN": [16.8, 17.2, 26.8, 3.5, -1.7, -2.5], "r²SCAN": [16.6, 17.2, 26.2, 3.3, -1.7, -2.3]}, "relaxation_volume_Å3": {"HSE06": 15.9, "DD-r²SCAN": 17.9, "r²SCAN": 18.1}, "relaxation_volume_with_the_Fermi_level_at_the_conduction_band_Å3": {"HSE06": 16.0, "DD-r²SCAN": 19.1, "r²SCAN": 18.9}, "slopes_of_the_formation_energy": {"meV_per_%_of_biaxial_strain": {"(0 0 1)": {"HSE06": -86, "DD-r²SCAN": -88, "r²SCAN": -93}}, "meV_per_%_of_strain_under_uniaxial_stress": {"[1 0 0]": {"HSE06": -70, "DD-r²SCAN": -89, "r²SCAN": -84}}}}, {"charge": 0, "net_spin_μB": 0, "structure_in_HSE06": {"point_group_within_0.1_Å": "1", "in_words": "One W lies between the sites, with 6 O at 2.07 to 2.26 Å, 2 Hf at 2.60 to 2.63 Å and 3 Hf at 2.80 to 2.96 Å. The host's other largest moves are O by 0.43 Å, O by 0.35 Å and O by 0.31 Å.", "nearest_atoms_Å": ["W 0.00 0.00 0.00", "O -0.70 -1.32 1.43", "O 1.75 1.05 -0.70", "O -1.17 1.68 0.52", "O -0.08 -1.82 -1.17", "O -0.50 0.59 -2.12", "O 1.04 0.89 1.75", "Hf 1.32 -0.52 -2.17", "Hf -2.39 -0.10 1.10", "Hf 0.68 2.68 0.60", "Hf 0.79 -2.62 0.59", "Hf 2.80 -0.13 0.97", "O 2.50 -1.62 -0.51"]}, "Bader_charges_and_volumes_in_HSE06": "W +1.00 e and 13.6 Å³", "elastic_dipole_eV": {"HSE06": [15.4, 16.7, 12.4, 2.1, -8.1, -3.3], "DD-r²SCAN": [16.5, 17.5, 13.9, 1.5, -8.6, -3.4], "r²SCAN": [16.3, 17.0, 13.5, 1.5, -8.2, -3.1]}, "relaxation_volume_Å3": {"HSE06": 12.0, "DD-r²SCAN": 13.7, "r²SCAN": 13.8}, "slopes_of_the_formation_energy": {"meV_per_%_of_biaxial_strain": {"(0 0 1)": {"HSE06": -235, "DD-r²SCAN": -233, "r²SCAN": -229}}, "meV_per_%_of_strain_under_uniaxial_stress": {"[1 0 0]": {"HSE06": -113, "DD-r²SCAN": -129, "r²SCAN": -126}}}}], "levels": [{"transition": "(+2/+1)", "above_the_valence_band_eV": {"HSE06": 3.87, "DD-r²SCAN": 4.31, "r²SCAN": 3.1}, "growth_of_its_distance_from_the_valence_band_meV_per_GPa": {"HSE06": 15, "DD-r²SCAN": 29, "r²SCAN": 26}, "growth_of_its_distance_from_the_conduction_band_meV_per_GPa": {"HSE06": -15, "DD-r²SCAN": -21, "r²SCAN": -20}}, {"transition": "(+1/0)", "above_the_valence_band_eV": {"HSE06": 4.46, "DD-r²SCAN": 5.02, "r²SCAN": 3.62}, "growth_of_its_distance_from_the_valence_band_meV_per_GPa": {"HSE06": -24, "DD-r²SCAN": -26, "r²SCAN": -27}, "growth_of_its_distance_from_the_conduction_band_meV_per_GPa": {"HSE06": 25, "DD-r²SCAN": 34, "r²SCAN": 32}}], "agreement_of_the_methods": "Each of the defect's volumes and slopes has 3 methods. Of the 15 that aren't close to zero, they agree on every sign, and their range is a median 13% of the largest size. They differ on the order of the charges' volumes.", "series_in_HSE06": {"hydrostatic_pressure": {"volume_change_%": [-1.5, 0.0, 1.5], "pressure_GPa": [3.05, 0.0, -3.16], "band_gap_eV": [5.732, 5.718, 5.723], "charge_+2": {"change_in_formation_energy_meV": [256, 0, -278], "the_same_at_the_conduction_band_meV": [283, 0, -269], "mean_distance_from_W_to_its_7_nearest_O_Å": [2.153, 2.155, 2.158]}, "charge_+1": {"change_in_formation_energy_meV": [319, 0, -307], "the_same_at_the_conduction_band_meV": [333, 0, -302], "mean_distance_from_W_to_its_6_nearest_O_Å": [2.156, 2.157, 2.16]}, "charge_0": {"change_in_formation_energy_meV": [null, 0, null], "mean_distance_from_W_to_its_6_nearest_O_Å": [null, 2.165, null]}, "(+2/+1)_above_the_valence_band_eV": [3.936, 3.872, 3.843], "(+1/0)_above_the_valence_band_eV": [null, 4.464, null]}, "biaxial_strain_on_(0 0 1)": {"strain_%": [-2.0, -1.0, 0.0, 1.0, 2.0], "stress_GPa": [-8.91, -4.41, 0.0, 4.24, 8.28], "volume_change_per_unit_strain": 1.08, "band_gap_eV": [5.882, 5.782, 5.718, 5.67, 5.63], "rise_of_the_valence_top_beyond_its_mean_slope_meV": [-37, -8, 0, -7, -28], "charge_+2": {"change_in_formation_energy_meV": [231, 131, 0, -154, -330], "the_same_at_the_conduction_band_meV": [559, 258, 0, -250, -506], "mean_distance_from_W_to_its_7_nearest_O_Å": [2.144, 2.15, 2.155, 2.159, 2.162]}, "charge_+1": {"change_in_formation_energy_meV": [130, 76, 0, -93, -200], "the_same_at_the_conduction_band_meV": [294, 140, 0, -141, -288], "mean_distance_from_W_to_its_6_nearest_O_Å": [2.139, 2.148, 2.157, 2.166, 2.175]}, "charge_0": {"change_in_formation_energy_meV": [null, null, 0, null, null], "mean_distance_from_W_to_its_6_nearest_O_Å": [null, null, 2.165, null, null]}, "(+2/+1)_above_the_valence_band_eV": [3.771, 3.818, 3.872, 3.933, 4.002], "(+1/0)_above_the_valence_band_eV": [null, null, 4.464, null, null]}, "uniaxial_stress_along_[1 0 0]": {"strain_%": [-1.0, 0.0, 1.0], "stress_GPa": [-2.48, 0.0, 2.59], "volume_change_per_unit_strain": 0.49, "band_gap_eV": [5.737, 5.718, 5.7], "charge_+2": {"change_in_formation_energy_meV": [15, 0, -17], "the_same_at_the_conduction_band_meV": [53, 0, -54], "mean_distance_from_W_to_its_7_nearest_O_Å": [2.154, 2.155, 2.156]}, "charge_+1": {"change_in_formation_energy_meV": [73, 0, -69], "the_same_at_the_conduction_band_meV": [92, 0, -87], "mean_distance_from_W_to_its_6_nearest_O_Å": [2.157, 2.157, 2.158]}, "charge_0": {"change_in_formation_energy_meV": [null, 0, null], "mean_distance_from_W_to_its_6_nearest_O_Å": [null, 2.165, null]}, "(+2/+1)_above_the_valence_band_eV": [3.93, 3.872, 3.821], "(+1/0)_above_the_valence_band_eV": [null, 4.464, null]}}, "run_times": ["HSE06 relaxation and search for lower states of the perfect supercell, in the DFT code (144 atoms): 42 s on one H200.", "HSE06 relaxation and search for lower states, in the DFT code, 3 runs (145 atoms): 1,221 to 2,607 s each on 16 vCPUs (AMD EPYC, Intel Xeon).", "HSE06 relaxations and searches for lower states under strain of the perfect supercell, in the DFT code, 2 runs (144 atoms): 76 to 92 s each on one H200.", "HSE06 relaxations and searches for lower states under strain of the perfect supercell, in the DFT code (144 atoms): 138 s on one H100.", "HSE06 relaxations and searches for lower states under strain, in the DFT code, 2 runs (145 atoms): 13,171 to 14,067 s each on 16 vCPUs (AMD EPYC).", "DD-r²SCAN relaxation and search for lower states of the perfect supercell, in the DFT code (144 atoms): 56 s on one H200.", "DD-r²SCAN relaxation and search for lower states, in the DFT code, 3 runs (145 atoms): 64 to 87 s each on one H100.", "r²SCAN relaxation and search for lower states of the perfect supercell, in the DFT code (144 atoms): 178 s on 16 vCPUs (AMD EPYC).", "r²SCAN relaxation and search for lower states, in the DFT code, 3 runs (145 atoms): 307 to 899 s each on 16 vCPUs (AMD EPYC 9755, Intel Xeon)."]}